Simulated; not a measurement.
{"series": "Ordered monolayers: R = pentafluorophenyl; bare Ag(111); 3.47 molecules per nm²", "what_changes": "the head", "about": "These values are gathered from the members' own records, and the series may have further members that aren't given here. A pair of members is compared in the methods that have both. The methods disagree on it if two put it in opposite orders, each by more than any stated margin, and it's otherwise too close to tell if one is within that margin. Signs are counted likewise. A percentage is null where the mean size is within the margin. Agreement between methods doesn't show that they're right.", "quantities": [{"quantity": "the energy of the equation, per molecule, in eV", "methods_and_checks": ["Plane-wave PAW DFT in VASP 6.6.1, at 0 K with no vibrations. rev-vdW-DF2 relaxed the structures, and r²SCAN+rVV10, optB88-vdW and BEEF-vdW are single points on those. These calculations missed our marks against measured monolayers, as their changes of work function are off by 69 to 87%, mostly too negative, and their energies are unchecked. A second, harder search of 55 random layers found a packing over 0.1 eV lower for 3 of them, by up to 0.3 eV (16%). It moved their changes of work function, which depend strongly on the packing, by about 0.14 eV (12%) on average, and by up to 1.6 eV."], "members": [{"member": "R–COOH → RCOO* + ½ H₂", "rev-vdW-DF2": -0.71, "r²SCAN+rVV10": -1.03, "optB88-vdW": -1.02, "BEEF-vdW": -0.54}, {"member": "R–PO(OH)₂ → RPO₃H* + ½ H₂", "rev-vdW-DF2": -1.46, "r²SCAN+rVV10": -1.84, "optB88-vdW": -1.81, "BEEF-vdW": -1.07}, {"member": "R–SH → RS* + ½ H₂", "rev-vdW-DF2": -1.01, "r²SCAN+rVV10": -1.31, "optB88-vdW": -1.22, "BEEF-vdW": -0.69}], "agreement": {"margin": 0.1, "all methods": {"on_each_member's_sign": {"agree": 3, "disagree": 0}, "on_each_pair's_order": {"agree": 3, "disagree": 0}}, "r²SCAN+rVV10 against rev-vdW-DF2": {"on_each_member's_sign": {"agree": 3, "disagree": 0}, "on_each_pair's_order": {"agree": 3, "disagree": 0}, "mean_difference": -0.333, "mean_absolute_difference_as_percent_of_the_mean_size": 31.4, "mean_absolute_difference_in_changes_between_members_as_percent_of_their_mean_size": 10.7}, "optB88-vdW against rev-vdW-DF2": {"on_each_member's_sign": {"agree": 3, "disagree": 0}, "on_each_pair's_order": {"agree": 3, "disagree": 0}, "mean_difference": -0.29, "mean_absolute_difference_as_percent_of_the_mean_size": 27.4, "mean_absolute_difference_in_changes_between_members_as_percent_of_their_mean_size": 18.7}, "BEEF-vdW against rev-vdW-DF2": {"on_each_member's_sign": {"agree": 3, "disagree": 0}, "on_each_pair's_order": {"agree": 3, "disagree": 0}, "mean_difference": 0.293, "mean_absolute_difference_as_percent_of_the_mean_size": 27.7, "mean_absolute_difference_in_changes_between_members_as_percent_of_their_mean_size": 29.3}}}, {"quantity": "the change of work function, in eV", "methods_and_checks": ["Plane-wave PAW DFT in VASP 6.6.1, at 0 K with no vibrations. rev-vdW-DF2 relaxed the structures, and r²SCAN+rVV10, optB88-vdW and BEEF-vdW are single points on those. These calculations missed our marks against measured monolayers, as their changes of work function are off by 69 to 87%, mostly too negative, and their energies are unchecked. A second, harder search of 55 random layers found a packing over 0.1 eV lower for 3 of them, by up to 0.3 eV (16%). It moved their changes of work function, which depend strongly on the packing, by about 0.14 eV (12%) on average, and by up to 1.6 eV."], "members": [{"member": "R–COOH → RCOO* + ½ H₂", "rev-vdW-DF2": 1.09, "r²SCAN+rVV10": 1.12, "optB88-vdW": 1.16, "BEEF-vdW": 1.31}, {"member": "R–PO(OH)₂ → RPO₃H* + ½ H₂", "rev-vdW-DF2": 1.09, "r²SCAN+rVV10": 1.09, "optB88-vdW": 1.1, "BEEF-vdW": 1.29}, {"member": "R–SH → RS* + ½ H₂", "rev-vdW-DF2": 0.91, "r²SCAN+rVV10": 0.97, "optB88-vdW": 1.0, "BEEF-vdW": 1.15}], "agreement": {"margin": 0.3, "all methods": {"on_each_member's_sign": {"agree": 3, "disagree": 0}, "on_each_pair's_order": {"agree": 0, "disagree": 0, "too_close_to_tell": 3}}, "r²SCAN+rVV10 against rev-vdW-DF2": {"on_each_member's_sign": {"agree": 3, "disagree": 0}, "on_each_pair's_order": {"agree": 0, "disagree": 0, "too_close_to_tell": 3}, "mean_difference": 0.03, "mean_absolute_difference_as_percent_of_the_mean_size": 2.9, "mean_absolute_difference_in_changes_between_members_as_percent_of_their_mean_size": null}, "optB88-vdW against rev-vdW-DF2": {"on_each_member's_sign": {"agree": 3, "disagree": 0}, "on_each_pair's_order": {"agree": 0, "disagree": 0, "too_close_to_tell": 3}, "mean_difference": 0.0567, "mean_absolute_difference_as_percent_of_the_mean_size": 5.5, "mean_absolute_difference_in_changes_between_members_as_percent_of_their_mean_size": null}, "BEEF-vdW against rev-vdW-DF2": {"on_each_member's_sign": {"agree": 3, "disagree": 0}, "on_each_pair's_order": {"agree": 0, "disagree": 0, "too_close_to_tell": 3}, "mean_difference": 0.22, "mean_absolute_difference_as_percent_of_the_mean_size": 21.4, "mean_absolute_difference_in_changes_between_members_as_percent_of_their_mean_size": null}}}]}